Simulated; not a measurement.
{"formula": "Na2MoF8", "space_group": "P1", "property": "band gap", "method": {"name": "HSE06, without phonons or spin–orbit coupling, but for the values that name the coupling", "program": "dft", "known_error": "We have no test on such crystals, and in our tests on other compounds of early transition metals HSE06 was usually wider than the measured gap, mostly an edge of absorption, by 0.4 to 1.0 eV."}, "notes": ["Coordinates of k are in the reciprocal axes of the conventional cell."], "caution": "The crystal's structure or ground state is in some doubt; see the notes after the results.", "values": {"band_gap_eV": 4.43, "gap_type": "direct", "valence_top_at": "zone-boundary point k = (0, 0, 0.5)", "conduction_bottom_at": "zone-boundary point k = (0, 0, 0.5)", "least_direct_gap_eV": 4.43, "band_gap_with_spin_orbit_eV": 4.43}, "structure": {"cell": {"a": 5.108, "b": 5.18, "c": 6.355, "alpha": 113.78, "beta": 108.56, "gamma": 97.23}, "sites": [["Na", "1a", 0, 0, 0], ["Na", "1a", 0.5787, 0.6959, 0.3248], ["Mo", "1a", 0.1957, 0.3461, 0.6518], ["F", "1a", 0.2108, 0.6474, -0.0228], ["F", "1a", 0.3162, 0.0143, 0.5071], ["F", "1a", 0.2808, 0.3916, 0.3824], ["F", "1a", 0.4099, 0.2622, 0.9238], ["F", "1a", 0.5622, 0.6225, 0.8032], ["F", "1a", 0.864, 0.0769, 0.3221], ["F", "1a", 0.9009, 0.1505, 0.7076], ["F", "1a", 0.9769, 0.5965, 0.5847]], "relaxed_in": "r²SCAN", "starting_structure": "a guess, made by putting other elements into another crystal's structure, and relaxing or resizing it with learned potentials"}, "ground_state": {"method": "r²SCAN", "program": "dft", "energy_above_hull_meV_per_atom": 0, "band_gap_eV": 2.95, "magnetic_order": "none"}, "notes_on_the_results": {"notes": ["Spin–orbit coupling doesn't change the gap in r²SCAN on this structure, and so is taken not to change HSE06's.", "The remaining notes are on the crystal's structure and ground state.", "The crystal's relaxation moved far from the starting structure."]}, "run_times": {"this_property": ["HSE06 single point with band energies (11 atoms, 80 k-points, bands at 4 k-points): 17 s on 16 vCPUs (AMD EPYC).", "r²SCAN+SOC single point with band energies (11 atoms, 80 k-points, with a search for the band edges over many further k-points): 21 s on 16 vCPUs (AMD EPYC).", "Together these used 10 vCPU-minutes.", "Of these, the runs added for a study of the band edges with spin–orbit coupling (methods run: r²SCAN+SOC) used 5.6 vCPU-minutes.", "A calculation may also rest on runs that weren't added for it."]}}